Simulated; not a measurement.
{"formula": "Sc3Mg3PtSi2", "space_group": "P-62m", "property": "Bader charges", "method": {"name": "r²SCAN, with Bader's analysis of the density", "program": "our DFT code", "known_error": "In our tests on over 100 crystals, our DFT code's and VASP's mean charges of an element differed by 0.01 e in the median, and by about 0.3 e at most, in perchlorates, where our DFT code's match a calculation with all the electrons."}, "notes": ["A Bader charge is not an oxidation state: in a salt it's usually smaller, and in an alloy it also counts how the atoms share the space.", "Our own script averages the atoms' charges, and gives any maximum of the density on a bond between two like atoms of a non-metal or metalloid to those atoms.", "Electrons between the atoms, as in an electride, count as an atom's unless the density has a maximum there.", "The values leave out spin–orbit coupling."], "values": {"mean_charges_e": {"Sc": 1.53, "Mg": 1.52, "Pt": -3.88, "Si": -2.63}, "mean_basin_volumes_Å3": {"Sc": 12.5, "Mg": 6.1, "Pt": 43.7, "Si": 35.2}}, "structure": {"cell": {"a": 6.962, "c": 4.05}, "sites": [["Sc", "3f", 0.4157, 0, 0], ["Mg", "3g", 0.7534, 0, 0.5], ["Pt", "1a", 0, 0, 0], ["Si", "2d", "1/3", "2/3", 0.5]], "relaxed_in": "r²SCAN", "starting_structure": "a guess, made by putting other elements into another crystal's structure, and relaxing or resizing it with learned potentials"}, "ground_state": {"method": "r²SCAN", "program": "our DFT code", "energy_above_hull_meV_per_atom": 0, "magnetic_order": "none"}, "run_times": {"this_property": ["Our DFT code, r²SCAN single point with Bader charges (9 atoms, 588 k-points): 25 s on 4 vCPUs (AMD EPYC)."]}}